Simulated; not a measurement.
{"formula": "Ba4Si2Te5Se3", "space_group": "P1", "property": "dielectric response", "method": {"name": "r²SCAN perturbation theory for the field, and r²SCAN+rVV10 finite displacements for the vibrations, at 0 K", "program": "dft", "known_error": "In our tests against measurements, in r²SCAN, electronic permittivities of main-group and closed-shell compounds were typically 4% too high (65 crystals), and static ones under 20 were 4% off (85, mostly measured at room temperature)."}, "notes": ["The indices and the reflectance, at normal incidence, hold well below the gap and above the vibrations, and the polarisability is by Clausius and Mossotti's relation. A single permittivity is a mean over directions, and the single index and the reflectance follow from the mean electronic permittivity. The principal indices are listed lowest first, and the birefringence is their spread.", "Tensors have x along a and y in the plane of a and b, and a Born tensor is that of the atom at its site's listed position, with a row for each direction of the field. An element's sites are numbered in the structure's order.", "The listed frequencies are harmonic, at Γ and transverse, with each degenerate set given once. Stability away from Γ wasn't calculated.", "The static permittivity is for a cell that keeps its shape, so it leaves out any part from a piezoelectric strain.", "The values leave out spin–orbit coupling.", "The remaining notes are on the crystal's structure and ground state.", "The gap in r²SCAN+rVV10 is typically 20 to 30% too narrow, by our tests.", "With spin–orbit coupling a gap in r²SCAN+rVV10 is usually too narrow, so it needn't be nearer the real one than the gap without."], "structure": {"cell": {"a": 7.277, "b": 7.364, "c": 9.447, "alpha": 71.27, "beta": 89.91, "gamma": 89.97}, "sites": [["Ba", "1a", 0, 0, 0], ["Ba", "1a", 0.0003, 0.9572, 0.5092], ["Ba", "1a", 0.4804, 0.4639, 0.3772], ["Ba", "1a", 0.4864, 0.4251, 0.9035], ["Si", "1a", 0.487, 0.0049, 0.7416], ["Si", "1a", 0.9902, 0.4149, 0.1545], ["Te", "1a", 0.4928, 0.8086, 0.5677], ["Te", "1a", 0.494, 0.8429, 0.0202], ["Te", "1a", 0.754, 0.2279, 0.6791], ["Te", "1a", 0.9918, 0.6124, 0.3273], ["Te", "1a", 0.9946, 0.5866, 0.8785], ["Se", "1a", 0.2387, 0.216, 0.2095], ["Se", "1a", 0.2412, 0.2033, 0.6866], ["Se", "1a", 0.7433, 0.2169, 0.2097]], "relaxed_in": "r²SCAN+rVV10", "starting_structure": "a guess, made by putting other elements into another crystal's structure, and relaxing or resizing it with learned potentials"}, "values": {"static_permittivity": 12.2, "electronic_permittivity": 5.97, "ionic_permittivity": 6.27, "refractive_index": 2.44, "principal_refractive_indices": [2.404, 2.441, 2.484], "birefringence": 0.08, "reflectance_below_the_gap": 0.176, "electronic_polarisability_Å3_per_formula_unit": 71.4, "static_permittivity_tensor": [[14.3, 0.4, -0.1], [0.4, 11.2, -0.3], [-0.1, -0.3, 11.3]], "electronic_permittivity_tensor": [[5.92, 0.07, -0.03], [0.07, 5.87, 0.13], [-0.03, 0.13, 6.11]], "born_charges_e": [{"site": "Ba1", "mean": 2.52, "tensor": [[2.53, -0.02, -0.01], [-0.02, 2.84, 0.23], [-0.01, 0.02, 2.2]]}, {"site": "Ba2", "mean": 2.91, "tensor": [[2.74, 0, 0.02], [-0.02, 2.64, -0.11], [0, 0.12, 3.34]]}, {"site": "Ba3", "mean": 2.91, "tensor": [[2.8, 0.01, 0.1], [0, 2.54, -0.16], [0.12, 0.08, 3.39]]}, {"site": "Ba4", "mean": 2.52, "tensor": [[2.61, -0.04, -0.06], [-0.06, 2.83, 0.27], [-0.06, 0.04, 2.14]]}, {"site": "Si1", "mean": 2.25, "tensor": [[1.95, 0.02, 0], [0.07, 2.23, 0.3], [-0.01, 0.27, 2.55]]}, {"site": "Si2", "mean": 2.33, "tensor": [[1.98, -0.03, -0.01], [-0.01, 2.24, 0.3], [-0.01, 0.3, 2.77]]}, {"site": "Te1", "mean": -2.07, "tensor": [[-1.62, -0.08, -0.05], [-0.06, -2.55, -0.73], [-0.02, -0.81, -2.05]]}, {"site": "Te2", "mean": -1.96, "tensor": [[-1.52, -0.02, 0.08], [-0.02, -1.71, 0.34], [0.02, 0.5, -2.66]]}, {"site": "Te3", "mean": -1.63, "tensor": [[-1.82, -0.01, 0.04], [0.05, -1.56, -0.01], [-0.04, -0.06, -1.5]]}, {"site": "Te4", "mean": -2.1, "tensor": [[-1.62, -0.01, 0.02], [-0.03, -2.5, -0.66], [0, -0.83, -2.18]]}, {"site": "Te5", "mean": -1.93, "tensor": [[-1.49, 0.01, 0], [0.01, -1.67, 0.23], [0.03, 0.45, -2.62]]}, {"site": "Se1", "mean": -1.93, "tensor": [[-2.15, 0.05, -0.08], [0.09, -1.79, -0.01], [-0.03, -0.04, -1.83]]}, {"site": "Se2", "mean": -1.93, "tensor": [[-2.26, 0.21, -0.14], [0.09, -1.76, -0.01], [-0.01, -0.02, -1.78]]}, {"site": "Se3", "mean": -1.9, "tensor": [[-2.16, -0.1, 0.09], [-0.11, -1.77, 0.01], [0.03, -0.02, -1.78]]}], "infrared_active_frequencies_cm-1": [35, 42, 47, 49, 54, 57, 57, 59, 61, 64, 67, 72, 76, 78, 80, 84, 87, 88, 92, 94, 98, 100, 102, 106, 107, 115, 117, 131, 138, 141, 149, 177, 193, 356, 366, 366, 396, 408, 410], "permittivity_that_each_adds": [0.0, 1.18, 0.04, 0.64, 0.01, 0.2, 0.1, 0.09, 0.03, 0.08, 0.07, 0.04, 0.16, 0.12, 0.11, 0.05, 0.14, 0.83, 0.68, 0.13, 0.1, 0.17, 0.23, 0.22, 0.06, 0.14, 0.02, 0.12, 0.03, 0.06, 0.03, 0.03, 0.02, 0.02, 0.14, 0.08, 0.04, 0.05, 0.04], "other_optical_frequencies_cm-1": [], "highest_polar_longitudinal_frequency_cm-1": 416}, "ground_state": {"method": "r²SCAN+rVV10", "program": "dft", "energy_above_hull_meV_per_atom": 7, "magnetic_order": "none"}, "notes_on_the_results": {"notes": ["Of the 6.27 that the ions add to the mean permittivity, 1.18 comes from the vibration at 42 cm⁻¹ (kinetic energy 60% Te and 32% Ba), 0.83 from that at 88 cm⁻¹ (46% Ba, 36% Te and 15% Se) and 0.68 from that at 92 cm⁻¹ (47% Te and 40% Ba). The polar vibrations' mean frequency, weighted by what each adds and taken over inverse squares, is 65 cm⁻¹.", "The lowest optical vibration's kinetic energy is 44% Ba, 44% Te and 11% Se, and the highest one's 81% Si and 18% Se."]}, "run_times": {"this_property": ["r²SCAN+rVV10 finite-difference Γ-point phonons with their ground state (14 atoms, 36 k-points): 13 min on 16 vCPUs (Intel Xeon).", "r²SCAN DFPT permittivity and Born charges with their ground state (14 atoms, 36 k-points, 80-point k-mesh for the density and further k-points of its own for the field's response): 3.8 min on 16 vCPUs (Intel Xeon).", "Together these used 4.5 vCPU-hours."]}}